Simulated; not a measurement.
{"property": "local vibrational modes of a defect", "host": "diamond", "formula": "C", "defect": "N on a site of C paired with O on a site of C", "symbol": "N_C–O_C", "charge": "+1", "space_group_of_the_host": "Fd-3m", "series": ["Local modes of N on a site of C paired with another defect, in diamond", "Local modes of N_C–O_C in diamond, by charge", "Local modes of N_C–O_C(+1) across hosts"], "method": "Every value is calculated by DFT, and not measured, in the plane-wave PAW program VASP 6.6.1, and is in the meta-GGA r²SCAN unless it's under another method's name. The cell has 96 sites, on the lattice of r²SCAN in our DFT code, with one mean-value k-point, a cutoff of 500 eV and the PAW files C_GW_new, N_GW_new and O_GW_new. Its charge has a uniform background, and its forces no correction for that. Each run began with a rough one in PBEsol, from neutral atoms, whose mismatch in charge can set off a BRMIX warning there. The form and spin that it starts from were the lowest at this charge in HSE06, in a search of many sites, shapes and spins in our DFT code, on an earlier build, in which this charge is stable for some Fermi levels. That leaves out states whose carrier spreads into the host's bands. Such a search misses a lower form in about 4% of cases. r²SCAN relaxed that start, and moved each light atom (N#1 and O#2) by ±0.02 Å along three axes. The other force constants began as the perfect supercell's in r²SCAN, with guessed springs for new bonds. Those that a local mode needs were then calculated, by further moves along it, until at least 95% of it lay along calculated moves. That analysis is by our own code. To compare methods, the screened hybrid HSE06 and the GGAs PBEsol and RPBE were each set to relax the defect in that cell, and to move one light atom there along its stiffest axis. All keep that one lattice. Each method's own would change its values. There is no dispersion term, spin–orbit coupling, temperature or zero-point expansion of the lattice.", "lab_check": "For modes of heavier atoms, r²SCAN passed a check against 45 measured lines in semiconductors, with none in an oxide. It found no mode for one. Its harmonic values of the rest were 2.0% off on average and 9% at worst, and its changes between defects in one host were 8% off, with the right sign in 269 of the 270 that were over 3%. HSE06 was about 2% off, and PBEsol and RPBE 3 to 4% too low. Over both H and heavier atoms, 45 isotope shifts were 4.6% off. Most of the measured lines were read in abstracts, reviews and tables, and no mode in a gap of the host's bands was among them.", "known_error": "In 95 defects in oxides, nitrides and other crystals with wide gaps, a cell of about twice this size changed local modes by 0.5% on average and 2.6% at most, but for one that relaxed otherwise. A 2×2×2 k-mesh changed those of about 120 defects by 0.2% on average and 3% at most. Harder PAW files at 950 eV changed 115 defects' modes by 0.5% on average and 7% at most. Moving every atom changed three defects' by at most 0.2%. A mode near a band's edge can count as local in one cell and not in another, and one can be missed if it's weakly localised, above all in a gap, or if it lies mostly on a displaced neighbour. Under 1,000 cm⁻¹ HSE06's values, which come from its forces, are now and then rough. ", "definitions": "A local mode here lies outside the perfect crystal's phonon bands (over 1% above their top, or in a gap and 2.5% clear of them), and has at least 30% of its kinetic energy on the light atoms and their neighbours. The defect's other atoms may have modes of their own, which are given apart, and only where they were calculated and lie over 2% above the bands. The point group is that of the atoms within about 3 Å of the defect, to 0.05 Å. Modes that it makes degenerate are given as one, at their mean, since the cell's shape and its k-points can split them, and can lower the point group too. Wavenumbers are harmonic unless they're called anharmonic, and are for each element's commonest isotope. Whether a mode shows in infrared absorption or Raman scattering isn't calculated. A light atom's force constants and own wavenumbers are with every other atom held, along its three principal axes, and aren't lines of a spectrum. Its quartiles are those of the wavenumbers among which its kinetic energy along that axis is shared once all atoms move. Inside the host's bands these are rough, since they rest mostly on the perfect crystal's force constants, and are no sharp lines. A small v is a vacancy.", "structure_in_r²SCAN": {"shape": "One N lies on a 4-fold site of C, with 3 C at 1.45 to 1.46 Å. One O lies 0.34 Å from a 4-fold site of C, with 3 C at 1.51 to 1.52 Å. Those two atoms are 2.16 Å apart.", "point_group": "C3v", "atoms_Å": {"N#1": "0.000 0.000 0.000", "O#2": "1.244 1.254 1.246", "C#3": "0.984 -0.754 -0.756", "C#4": "-0.758 -0.752 0.992", "C#5": "-0.757 0.994 -0.754", "C#6": "0.179 2.009 2.002", "C#7": "2.003 2.009 0.172", "C#8": "2.003 0.176 2.003"}, "largest_force_left_eV/Å": 0.01}, "electrons_in_r²SCAN": {"net_spin_μB": 0, "least_gap_within_one_spin_at_the_k_point_eV": 3.28, "energies_of_other_net_spins_above_it_unrelaxed_eV": {"2 μB": 3.44}}, "top_of_the_host's_phonon_bands_in_r²SCAN": "1349 cm⁻¹, from the force constants of a perfect cell of 216 sites.", "local_modes": "In r²SCAN none was found about N#1 and O#2, whose motion is shared among the host's own modes, or only weakly localised.", "light_atoms_in_r²SCAN": [{"atom": "N#1", "neighbours_Å": {"C#3": 1.452, "C#4": 1.457, "C#5": 1.459}, "principal_axes": [{"axis": "0.81 -0.38 -0.45", "force_constant_eV/Å²": 49.5, "own_wavenumber_cm⁻¹": 980, "quartiles_cm⁻¹": [650, 1000, 1220]}, {"axis": "0.04 -0.73 0.68", "force_constant_eV/Å²": 47.8, "own_wavenumber_cm⁻¹": 963, "quartiles_cm⁻¹": [660, 980, 1180]}, {"axis": "0.59 0.57 0.58", "force_constant_eV/Å²": 31.4, "own_wavenumber_cm⁻¹": 781, "quartiles_cm⁻¹": [490, 770, 930]}]}, {"atom": "O#2", "neighbours_Å": {"C#6": 1.508, "C#7": 1.516, "C#8": 1.521}, "principal_axes": [{"axis": "0.79 -0.40 -0.46", "force_constant_eV/Å²": 30.9, "own_wavenumber_cm⁻¹": 724, "quartiles_cm⁻¹": [520, 650, 840]}, {"axis": "0.00 -0.74 0.67", "force_constant_eV/Å²": 29.5, "own_wavenumber_cm⁻¹": 708, "quartiles_cm⁻¹": [520, 690, 790]}, {"axis": "0.61 0.53 0.59", "force_constant_eV/Å²": 25.4, "own_wavenumber_cm⁻¹": 657, "quartiles_cm⁻¹": [450, 550, 780]}]}], "own_wavenumber_of_N#1_along_its_stiffest_axis": {"by_method_cm⁻¹": {"r²SCAN": 980, "HSE06": 1000, "PBEsol": 975, "RPBE": 976, "r²SCAN with harder PAW files at 950 eV": 977}, "methods'_range_as_%_of_their_mean": 2.5}, "bonds_by_method_Å": {"mean from N#1 to C#3, C#4 and C#5": {"r²SCAN": 1.456, "HSE06": 1.455, "PBEsol": 1.455, "RPBE": 1.457, "r²SCAN with harder PAW files at 950 eV": 1.456}, "mean from O#2 to C#6, C#7 and C#8": {"r²SCAN": 1.515, "HSE06": 1.505, "PBEsol": 1.512, "RPBE": 1.518, "r²SCAN with harder PAW files at 950 eV": 1.515}}, "host_crystal": {"primitive_cell_Å": ["0.0000 1.7799 -1.7799", "-1.7799 -1.7799 0.0000", "0.0000 1.7799 1.7799"], "supercell_matrices": {"96 sites": [[2, 4, 4], [0, 4, 1], [-2, 0, 3]]}}, "run_times": ["r²SCAN relaxation, force constants and local modes, in VASP, in the small cell (96 atoms): 740 s on 16 vCPUs (Intel Xeon).", "HSE06 relaxation and displacements, in VASP, in the small cell (96 atoms): 645 s on 16 vCPUs (Intel Xeon).", "PBEsol relaxation and displacements, in VASP, in the small cell (96 atoms): 155 s on 16 vCPUs (Intel Xeon).", "RPBE relaxation and displacements, in VASP, in the small cell (96 atoms): 176 s on 16 vCPUs (AMD EPYC).", "r²SCAN relaxation and displacements, in VASP, in the small cell, with harder PAW files at 950 eV (96 atoms): 900 s on 16 vCPUs (AMD EPYC).", "r²SCAN single point at another spin, in VASP, in the small cell (96 atoms): 83 s on 16 vCPUs (Intel Xeon)."]}